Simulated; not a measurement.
{"material": "Fm-3m Au(100) on P2₁3 RuSi(100)", "family": "metals on semiconductors and insulators", "design": {"substrate": "RuSi", "film": "Au", "fit": 1}, "method": "One abrupt interface between two stoichiometric slabs in vacuum, at 0 K, with the film strained to the substrate. Indices are on the axes of each space group's standard setting. Each crystal was relaxed beforehand in r²SCAN+rVV10 in VASP. The learned potential PET-MAD ranked its faces and endings, and with D3 chose the arrangement, and but for magnetic metals and some other magnets set the film's thinning and inner displacements and each slab's far face, which DFT holds as they are. r²SCAN+rVV10 in our DFT code (PAW, 480 eV, dipole correction) relaxed up to 6 Å on each side of the interface, and the same atoms of each slab alone, for up to three pairs of endings. The values are those of the pair with the highest work of separation less the cost of its two cuts, which is the potential's less what the bare slabs gain in DFT. Band edges are those of the unstrained bulk crystals in HSE06, plus any spin–orbit shift from r²SCAN in VASP, lined up by the atoms' potentials in each slab's middle, and followed to the interface along any field there.", "check_against_measurements": {"summary": "The barriers were compared with published measurements on 249 pairs, whatever face was measured and with a pair's two barriers related by its measured gap, and were 0.45 eV off for electrons and 0.53 for holes (root mean square), with the largest misses on wide gaps. Their differences between two substrates under one metal beat predicting none, though for electrons only narrowly without the gaps of over 5 eV, but those between two metals on one substrate didn't: they were 0.44 eV off against 0.38, though 70% of those measured at 0.2 eV or more had the right sign. The works were compared with those of 62 pairs, mostly from liquid drops on ceramics or glass and then raised by 28% (the median by which the solid metals' calculated surface energies exceed their liquids' measured surface tensions), and were 0.76 J/m² too high on average, most of all on nitrides, SiC and diamond, and their differences were worse than predicting none (1.04 against 0.54 J/m²). The dipole is unchecked. Where two metals' barriers were calculated to differ by 0.65 eV or more, the measured difference was typically a third of that, so a ranking of metals is the calculation's, and may not hold in real contacts. The 25 electron barriers that were calculated at 0.6 eV or less, with 1.5 eV or more for holes, were 0.5 eV too low on average. About a fifth of the library was added after this comparison: most of its magnets, ordered alloys and semimetals, every crystal of over 24 atoms, and those with Pr, Nd or a noble gas. Eleven electron barriers with those metals, seven of them Cr's, were then 0.77 eV off, or 0.43 without Cr on BN, which was 2.2 eV too low. Three more were stopped unfinished.", "properties": {"electron barrier": {"bar": "missed, with an error in a change of substrate of 0.63 eV, against a bar of 0.40 and 1.31 for predicting no change", "least_change_taken_as_resolved": "0.65 eV"}, "hole barrier": {"bar": "missed, with an error in a change of substrate of 0.80 eV, against a bar of 0.40 and 1.71 for predicting no change", "least_change_taken_as_resolved": "0.8 eV"}}, "failed": {"a barrier's change between two metals on one substrate": "an error of 0.44 eV, against a bar of 0.40 and 0.38 for predicting no change", "work of separation": "an error in a change of 1.04 J/m², against a bar of 0.45 and 0.54 for predicting no change"}}, "warnings": ["Nothing tests how far the two crystals would react in time, or whether this interface could be grown. Other faces, endings or oxygen contents can give very different values."], "caution": "Some of these results are doubtful; see the notes after them.", "substrate": {"formula": "RuSi", "space_group": "P2_13", "lattice_lengths_A": [4.701, 4.701, 4.701], "face": "(100)", "cells_in_the_ending": 1, "outer_planes_before_relaxing": "RuSi, RuSi at 1.1 Å, RuSi at 2.4 Å", "on_the_relaxed_bare_face": "each element's outermost atom lies at a depth of 0.0 Å for Ru and 0.1 Å for Si", "hse06_gap_eV": 0.7, "r2scan_rvv10_gap_without_spin_orbit_coupling_eV": 0.3, "spin_orbit_coupling_included": true, "bare_ionisation_energy_eV": 4.97, "bare_electron_affinity_eV": 4.27}, "film": {"formula": "Au", "space_group": "Fm-3m", "lattice_lengths_A": [4.112, 4.112, 4.112], "face": "(100)", "cells_in_the_ending": 1, "outer_planes_before_relaxing": "Au, Au at 2.1 Å", "note": "The lattice lengths are the unstrained crystal's, and the bare levels the strained film's.", "bare_work_function_eV": 5.16}, "fit": "5 cells of Au(100) on 2 of RuSi(100), with [031] along [011], in 44.2 Å² and 110 atoms; the film is strained by +2.3% and +2.3% in the plane and −4.3% along its normal", "values": {"electron_barrier_eV": 0.43, "hole_barrier_eV": 0.27, "work_of_separation_J_per_m2": 2.72, "shortest_distance_across_A": 2.4, "interface_dipole_eV": 0.46}, "standard_errors": {"electron_barrier_eV": 0.2, "hole_barrier_eV": 0.2, "interface_dipole_eV": 0.2}, "definitions": {"electron_barrier_eV": "The substrate's conduction edge less the Fermi level.", "hole_barrier_eV": "The Fermi level less the substrate's valence edge.", "work_of_separation_J_per_m2": "The energy to part the interface into two relaxed slabs, with the film still strained.", "shortest_distance_across_A": "The shortest distance between an atom of the substrate and one of the film.", "interface_dipole_eV": "How far joining raises the film's levels against the substrate's, from where a common vacuum level puts them.", "standard_errors": "Rough allowances for tied endings, a field in a slab, charge in r²SCAN's bands or a semimetal's gap on the k-mesh. They aren't statistical, and leave out the method's own error."}, "search": ["the learned potential PET-MAD, with D3's dispersion, relaxed 32 placings, and has a work of separation of 2.87 J/m² for this one", "RuSi ends, before relaxing and in one cell of its face, in RuSi, RuSi at 1.1 Å, RuSi at 2.4 Å"], "other_endings": [], "bonding": "shortest distance across 2.40 Å (Au–Si, the film's atom first); contacts within 1.17 times their covalent radii and 0.7 Å of both atoms' shortest: Au–Si 11.3 per nm² at 2.40–2.69 Å, Au–Ru 22.6 per nm² at 2.60–3.26 Å", "structure": {"cell_A": [[4.701, 4.701, 0.0], [-4.701, 4.701, 0.0], [0.0, 0.0, 48.0]], "symbols": "Ru Si Si Ru Ru Si Si Ru Ru Si Si Ru Ru Si Si Ru Ru Si Si Ru Ru Si Si Ru Ru Si Si Ru Ru Si Si Ru Ru Si Si Ru Ru Si Si Ru Ru Si Si Ru Ru Si Si Ru Ru Si Si Ru Ru Si Si Ru Ru Si Si Ru Ru Si Si Ru Ru Si Si Ru Ru Si Si Ru Ru Si Si Ru Ru Si Si Ru Au Au Au Au Au Au Au Au Au Au Au Au Au Au Au Au Au Au Au Au Au Au Au Au Au Au Au Au Au Au", "substrate_atoms": 80, "positions_from_the_learned_potential_A": [[0.49, 2.01, 7.15], [-1.82, 7.5, 7.18], [0.42, 4.34, 7.87], [-1.85, 5.18, 8.03], [1.84, 2.91, 9.36], [-0.42, 6.64, 9.37], [-2.75, 5.13, 10.24], [-0.55, 8.85, 10.38], [0.55, 1.79, 11.6], [-1.93, 7.47, 11.75], [0.41, 4.29, 12.57], [-1.79, 5.27, 12.73], [1.79, 2.92, 13.95], [-0.41, 6.64, 14.1], [-2.76, 5.11, 14.92], [4.14, 4.14, 15.08], [0.56, 1.79, 16.3], [2.76, 2.76, 16.45], [0.41, 4.29, 17.27], [-1.79, 5.27, 17.43], [1.79, 2.92, 18.65], [-0.41, 6.64, 18.8], [-2.76, 5.11, 19.62], [4.14, 4.14, 19.78], [0.56, 1.79, 21.0], [2.76, 2.76, 21.15], [0.41, 4.29, 21.98], [-1.79, 5.27, 22.13], [1.79, 2.92, 23.35], [-0.41, 6.64, 23.5], [-2.76, 5.11, 24.32], [-0.56, 8.84, 24.46], [0.56, 1.77, 25.68], [2.73, 2.79, 25.82], [0.4, 4.29, 26.7], [-1.84, 5.28, 26.74], [1.77, 2.83, 28.04], [-0.43, 6.68, 28.14], [-3.02, 5.18, 28.84], [4.13, 4.23, 28.95], [0.49, 6.71, 7.15], [-1.82, 2.8, 7.18], [-4.28, 4.34, 7.87], [2.85, 5.18, 8.03], [-2.86, 2.91, 9.36], [-0.42, 1.94, 9.37], [1.95, 5.13, 10.24], [-0.55, 4.15, 10.38], [0.55, 6.49, 11.6], [-1.93, 2.77, 11.75], [-4.29, 4.29, 12.57], [2.92, 5.27, 12.73], [1.79, 7.62, 13.95], [-0.41, 1.94, 14.1], [1.94, 5.11, 14.92], [-0.56, 4.14, 15.08], [0.56, 6.49, 16.3], [-1.94, 2.76, 16.45], [-4.29, 4.29, 17.27], [2.92, 5.27, 17.43], [1.79, 7.62, 18.65], [-0.41, 1.94, 18.8], [1.94, 5.11, 19.62], [-0.56, 4.14, 19.78], [0.56, 6.49, 21.0], [-1.94, 2.76, 21.15], [-4.29, 4.29, 21.98], [2.92, 5.27, 22.13], [1.79, 7.62, 23.35], [-0.41, 1.94, 23.5], [1.93, 5.12, 24.32], [-0.55, 4.14, 24.48], [0.55, 6.51, 25.71], [-1.95, 2.8, 25.84], [0.4, 8.96, 26.68], [2.88, 5.28, 26.71], [-2.83, 2.86, 28.08], [-0.46, 1.96, 28.29], [1.83, 5.2, 28.82], [-0.44, 4.41, 29.03], [0.92, 1.83, 40.85], [-1.9, 5.59, 38.9], [0.93, 1.82, 36.91], [-1.9, 5.56, 34.91], [0.92, 2.03, 32.98], [-2.0, 5.68, 30.96], [-0.02, 4.65, 40.85], [1.87, 3.7, 38.9], [-0.01, 4.65, 36.91], [1.87, 3.74, 34.96], [-0.05, 4.67, 32.78], [1.84, 3.74, 30.81], [2.81, 5.59, 40.85], [-0.02, 9.35, 38.9], [2.81, 5.59, 36.91], [0.02, 9.36, 34.88], [2.67, 5.55, 32.96], [-4.6, 4.71, 31.41], [-2.84, 3.71, 40.85], [-0.96, 2.76, 38.9], [-2.83, 3.71, 36.91], [-0.94, 2.75, 34.95], [-2.7, 3.58, 32.96], [-1.21, 2.44, 30.74], [-0.96, 7.47, 40.85], [0.92, 6.53, 38.9], [-0.95, 7.47, 36.91], [0.89, 6.53, 34.94], [-0.99, 7.42, 32.97], [0.62, 6.7, 30.63]], "relaxed_positions_A": [[0.49, 2.01, 7.15], [-1.82, 7.5, 7.18], [0.42, 4.34, 7.87], [-1.85, 5.18, 8.03], [1.84, 2.91, 9.36], [-0.42, 6.64, 9.37], [-2.75, 5.13, 10.24], [-0.55, 8.85, 10.38], [0.55, 1.79, 11.6], [-1.93, 7.47, 11.75], [0.41, 4.29, 12.57], [-1.79, 5.27, 12.73], [1.79, 2.92, 13.95], [-0.41, 6.64, 14.1], [-2.76, 5.11, 14.92], [4.14, 4.14, 15.08], [0.56, 1.79, 16.3], [2.76, 2.76, 16.45], [0.41, 4.29, 17.27], [-1.79, 5.27, 17.43], [1.79, 2.92, 18.65], [-0.41, 6.64, 18.8], [-2.76, 5.11, 19.62], [4.14, 4.14, 19.78], [0.56, 1.79, 21.0], [2.76, 2.76, 21.15], [0.41, 4.29, 21.98], [-1.79, 5.27, 22.13], [1.79, 2.92, 23.35], [-0.41, 6.64, 23.5], [-2.77, 5.11, 24.34], [-0.56, 8.83, 24.46], [0.55, 1.79, 25.68], [2.73, 2.8, 25.84], [0.41, 4.3, 26.71], [-1.82, 5.28, 26.75], [1.75, 2.83, 28.04], [-0.41, 6.65, 28.16], [-2.99, 5.15, 28.88], [4.14, 4.2, 28.99], [0.49, 6.71, 7.15], [-1.82, 2.8, 7.18], [-4.28, 4.34, 7.87], [2.85, 5.18, 8.03], [-2.86, 2.91, 9.36], [-0.42, 1.94, 9.37], [1.95, 5.13, 10.24], [-0.55, 4.15, 10.38], [0.55, 6.49, 11.6], [-1.93, 2.77, 11.75], [-4.29, 4.29, 12.57], [2.92, 5.27, 12.73], [1.79, 7.62, 13.95], [-0.41, 1.94, 14.1], [1.94, 5.11, 14.92], [-0.56, 4.14, 15.08], [0.56, 6.49, 16.3], [-1.94, 2.76, 16.45], [-4.29, 4.29, 17.27], [2.92, 5.27, 17.43], [1.79, 7.62, 18.65], [-0.41, 1.94, 18.8], [1.94, 5.11, 19.62], [-0.56, 4.14, 19.78], [0.56, 6.49, 21.0], [-1.94, 2.76, 21.15], [-4.29, 4.29, 21.98], [2.92, 5.27, 22.13], [1.79, 7.62, 23.35], [-0.41, 1.94, 23.5], [1.94, 5.11, 24.34], [-0.56, 4.14, 24.47], [0.55, 6.51, 25.69], [-1.94, 2.79, 25.85], [0.4, 8.98, 26.7], [2.88, 5.28, 26.74], [-2.86, 2.86, 28.06], [-0.46, 1.93, 28.34], [1.82, 5.16, 28.87], [-0.47, 4.35, 29.05], [0.94, 1.79, 40.83], [-1.88, 5.55, 38.88], [0.95, 1.79, 36.89], [-1.89, 5.51, 34.91], [0.92, 2.02, 32.99], [-1.98, 5.62, 31.01], [0.0, 4.61, 40.83], [1.88, 3.67, 38.88], [0.01, 4.61, 36.89], [1.9, 3.71, 34.99], [-0.01, 4.66, 32.78], [1.85, 3.68, 30.84], [2.82, 5.55, 40.83], [0.0, 9.31, 38.88], [2.83, 5.55, 36.89], [0.06, 9.32, 34.85], [2.69, 5.48, 32.97], [-4.57, 4.62, 31.46], [-2.82, 3.67, 40.83], [-0.94, 2.73, 38.88], [-2.81, 3.67, 36.89], [-0.91, 2.7, 34.98], [-2.63, 3.51, 32.98], [-1.15, 2.39, 30.8], [-0.94, 7.43, 40.83], [0.94, 6.49, 38.88], [-0.93, 7.43, 36.89], [0.89, 6.49, 34.93], [-0.99, 7.37, 32.99], [0.66, 6.66, 30.63]], "largest_force_eV_per_A": 0.053}, "notes_on_the_results": {"known_limit": "Against measurements of liquid metals on crystals with a gap, this method's works of separation did worse than predicting no change. They are those of ideal, clean faces, and can be many times the measured ones, above all on diamond, SiC and nitrides. ", "warnings": ["Alone, the slab of RuSi has states deep in its gap, as a face that isn't fully reconstructed does. Its bare levels, the dipole and the work may therefore be far from a real surface's, and so may the line-up where the crystals hardly bond.", "The Fermi level has reached r²SCAN's own valence band, whose carriers hold it back, so the barriers are less sure. The edges are read just behind the relaxed atoms."]}, "run_times": ["structure search with the learned potential PET-MAD and D3 (110 atoms): 163 s on 16 vCPUs (AMD EPYC).", "r²SCAN+rVV10 potentials and edges of a bulk crystal in our DFT code (8 atoms): 6 s on 16 vCPUs (AMD EPYC).", "HSE06 band edges of a bulk crystal in our DFT code (8 atoms): 9 s on 16 vCPUs (AMD EPYC).", "r²SCAN+rVV10 relaxation of a slab in our DFT code, 3 runs (30 to 110 atoms): 40 to 565 s each on 16 vCPUs (AMD EPYC).", "r²SCAN+rVV10 single point of a slab in our DFT code, 3 runs (30 to 110 atoms): 70 to 355 s each on 16 vCPUs (AMD EPYC)."]}